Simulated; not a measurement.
{"series": "Adsorption of Hf(NEtMe)4 on H-ended (100) faces", "what_changes": "the semiconductor", "about": "These values are gathered from the members' own records, and the series may have further members that aren't given here. A pair of members is compared in the methods that have both. The methods disagree on it if two put it in opposite orders, each by more than any stated margin, and it's otherwise too close to tell if one is within that margin. Signs are counted likewise. A percentage is null where the mean size is within the margin. Agreement between methods doesn't show that they're right.", "quantities": [{"quantity": "adsorption energy, in eV", "methods_and_checks": ["Plane-wave PAW DFT, with one adsorbate in a periodic slab's cell. A learned potential proposed the poses, r²SCAN+rVV10 relaxed the best, and the other functionals took its lowest structure, which they relaxed again on metals and left as it was elsewhere, so another form may be lower in them. Each value is for the lowest structure found in which the adsorbate stays whole, counted from the clean slab and the free adsorbate, and is negative for binding. A member that reacted in every start, or in effect in its lowest structure, is missing. Reactions weren't searched for and no barrier was calculated, so a member with no remark on a lower product may be only metastable too. Members can also differ in their cell, as each one's coverage shows, and unlike surfaces in their slab's thickness and in how fully they're ended."], "members": [{"member": "Si(100)-(2×1), with one H on each dimer atom", "note": "0.4 per nm²; no bond to the surface; its class is unchecked against measurements", "r²SCAN+rVV10": -0.71, "rev-vdW-DF2": -0.68, "RPBE-D3": -0.64, "HSE06-D3": -0.87, "ωB97M-V": -0.89}, {"member": "Si₀.₅Ge₀.₅(100)-(2×1), with one H on each dimer atom", "note": "0.4 per nm²; no bond to the surface; its class is unchecked against measurements. ", "r²SCAN+rVV10": -0.74, "rev-vdW-DF2": -0.68, "RPBE-D3": -0.69, "HSE06-D3": -0.92, "ωB97M-V": -0.93}, {"member": "Ge(100)-(2×1), with one H on each dimer atom", "note": "0.4 per nm²; no bond to the surface; its class is unchecked against measurements. ", "r²SCAN+rVV10": -0.76, "rev-vdW-DF2": -0.67, "RPBE-D3": -0.69, "HSE06-D3": -0.95, "ωB97M-V": -0.93}], "agreement": {"margin": 0.05, "all methods": {"on_each_member's_sign": {"agree": 3, "disagree": 0}, "on_each_pair's_order": {"agree": 0, "disagree": 0, "too_close_to_tell": 3}}, "rev-vdW-DF2 against r²SCAN+rVV10": {"on_each_member's_sign": {"agree": 3, "disagree": 0}, "on_each_pair's_order": {"agree": 0, "disagree": 0, "too_close_to_tell": 3}, "mean_difference": 0.06, "mean_absolute_difference_as_percent_of_the_mean_size": 8.1, "mean_absolute_difference_in_changes_between_members_as_percent_of_their_mean_size": null}, "RPBE-D3 against r²SCAN+rVV10": {"on_each_member's_sign": {"agree": 3, "disagree": 0}, "on_each_pair's_order": {"agree": 0, "disagree": 0, "too_close_to_tell": 3}, "mean_difference": 0.0633, "mean_absolute_difference_as_percent_of_the_mean_size": 8.6, "mean_absolute_difference_in_changes_between_members_as_percent_of_their_mean_size": null}, "HSE06-D3 against r²SCAN+rVV10": {"on_each_member's_sign": {"agree": 3, "disagree": 0}, "on_each_pair's_order": {"agree": 0, "disagree": 0, "too_close_to_tell": 3}, "mean_difference": -0.177, "mean_absolute_difference_as_percent_of_the_mean_size": 24.0, "mean_absolute_difference_in_changes_between_members_as_percent_of_their_mean_size": null}, "ωB97M-V against r²SCAN+rVV10": {"on_each_member's_sign": {"agree": 3, "disagree": 0}, "on_each_pair's_order": {"agree": 0, "disagree": 0, "too_close_to_tell": 3}, "mean_difference": -0.18, "mean_absolute_difference_as_percent_of_the_mean_size": 24.4, "mean_absolute_difference_in_changes_between_members_as_percent_of_their_mean_size": null}}}]}